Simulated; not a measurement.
{"formula": "SnTaV3O12", "space_group": "R3c", "property": "effective masses", "method": {"name": "r²SCAN without spin–orbit coupling or phonons, as the bare bands' conductivity masses, averaged over each edge's carriers at 300 K", "program": "The DFT code and BoltzTraP2 26.3.1", "known_error": "We have no test on bands as narrow as its holes', whose masses depend strongly on the functional, and whose real carriers often hop as small polarons, while in our tests the electrons' masses of 12 semiconductors were 8% off HSE06's."}, "notes": ["A carrier's mass is the harmonic mean over directions.", "The distance to the next band is the least at one k-point, among the states within 0.1 eV of the edge.", "Coordinates of k are in the reciprocal axes of the conventional cell.", "The remaining notes are on the crystal's structure and ground state.", "In our tests on thirteen oxides of pentavalent V, the gap in r²SCAN was from 13% narrower than the measured one to 30% wider, and more often wider."], "values": {"electron_mass_mₑ": 2.6, "electron_masses_by_direction_mₑ": {"in the ab plane": 4.2, "along c": 1.5}, "electron_density_of_states_mass_mₑ": 5.7, "effective_density_of_conduction_states_at_300_K_per_cm3": 3.4e+20, "conduction_bottom_at": "zone-boundary point k = (0, 0.5, 1)", "distance_to_the_next_conduction_band_eV": 0.0, "hole_mass_mₑ": 4.5, "hole_masses_by_direction_mₑ": {"in the ab plane": 4.6, "along c": 4.2}, "hole_density_of_states_mass_mₑ": 4.9, "effective_density_of_valence_states_at_300_K_per_cm3": 2.7e+20, "valence_top_at": "Γ", "distance_to_the_next_valence_band_eV": 0.01}, "structure": {"cell": {"a": 9.192, "c": 23.598}, "sites": [["Sn", "6a", 0, 0, 0.0003], ["Ta", "6a", 0, 0, 0.2175], ["V", "18b", 0.0515, 0.3867, 0.2743], ["O", "18b", 0.032, 0.1904, 0.2616], ["O", "18b", 0.0389, 0.1976, 0.5501], ["O", "18b", 0.171, 0.473, 0.6177], ["O", "18b", 0.1777, 0.4791, 0.3315]], "relaxed_in": "r²SCAN", "starting_structure": "a guess, made by putting other elements into another crystal's structure, and relaxing or resizing it with learned potentials"}, "ground_state": {"method": "r²SCAN", "program": "dft", "energy_above_hull_meV_per_atom": 0, "magnetic_order": "none"}, "run_times": {"this_property": ["r²SCAN single point with band energies, 6 runs (34 atoms, 16 k-points): from 8 s (bands at 16 k-points) to 3.6 min (bands at 320 k-points) on 16 vCPUs (AMD EPYC), summing to 12 min.", "BoltzTraP2, band interpolation and Boltzmann transport (34 atoms, 12 bands, 606 irreducible k-points): 10 s on 4 vCPUs (AMD EPYC).", "Together these used 3.2 vCPU-hours."]}}